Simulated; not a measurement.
{"material": "Fd-3m CoAl₂O₄(100) on I-42m Cu₂ZnGeSe₄(001)", "family": "junctions of semiconductors and insulators", "design": {"substrate": "Cu2ZnGeSe4", "film": "CoAl2O4", "fit": 1}, "method": "One abrupt interface between two stoichiometric slabs in vacuum, at 0 K, with the film strained to the substrate. Indices are on the axes of each space group's standard setting. Each crystal was relaxed beforehand in r²SCAN+rVV10 in VASP. The learned potential PET-MAD ranked its faces and endings, and with D3 chose the arrangement, and but for magnetic metals and some other magnets set the film's thinning and inner displacements and each slab's far face, which DFT holds as they are. r²SCAN+rVV10 in our DFT code (PAW, 480 eV, dipole correction) relaxed up to 6 Å on each side of the interface, and the same atoms of each slab alone, for up to three pairs of endings. The values are those of the pair with the highest work of separation less the cost of its two cuts, which is the potential's less what the bare slabs gain in DFT. Band edges are those of the unstrained bulk crystals in HSE06, plus any spin–orbit shift from r²SCAN in VASP, lined up by the atoms' potentials in each slab's middle, and followed to the interface along any field there.", "check_against_measurements": {"summary": "The valence offsets were compared with published measurements on 103 pairs, whatever face was measured, and the conduction offsets on 40, many of them derived from measured gaps. They were 0.91 and 0.93 eV off (root mean square). Half of the valence offsets were within 0.38 eV, but 19 missed by over 1 eV, and the worst by 3.9 eV. Sorted afterwards, those with a face that is said to be made neutral by a partly filled plane, or with a warning of a field, did no better than predicting no change, and those with a gap of over 6 eV were about 1.2 eV off. The work and the dipole are unchecked. About a fifth of the library was added after this comparison: most of its magnets, ordered alloys and semimetals, every crystal of over 24 atoms, and those with Pr, Nd or a noble gas.", "properties": {"valence offset": {"bar": "missed, with a mean error in a change of 0.92 eV, against a bar of 0.35 and 1.76 for predicting no change", "least_change_taken_as_resolved": "0.95 eV"}, "conduction offset": {"bar": "missed, with a mean error in a change of 0.70 eV, against a bar of 0.35 and 1.42 for predicting no change", "least_change_taken_as_resolved": "0.95 eV"}}}, "warnings": ["HSE06 can miss a magnet's gap by over 1 eV. It makes those of iron(III)'s and chromium(III)'s oxides too wide, and those of manganese(II)'s compounds too narrow.", "Nothing tests how far the two crystals would react in time, or whether this interface could be grown. Other faces, endings or oxygen contents can give very different values."], "caution": "Some of these results are doubtful; see the notes after them.", "substrate": {"formula": "Cu2ZnGeSe4", "space_group": "I-42m", "lattice_lengths_A": [5.562, 5.562, 11.136], "face": "(001)", "cells_in_the_ending": 1, "outer_planes_before_relaxing": "Cu, Se₂ at 1.3 Å, ZnGe at 2.8 Å (the cut goes through a plane of Cu₂, and leaves it partly filled, with Cu)", "on_the_relaxed_bare_face": "each element's outermost atom lies at a depth of 0.0 Å for Cu, 0.2 Å for Se, 1.6 Å for Zn and 1.7 Å for Ge", "hse06_gap_eV": 0.8, "r2scan_rvv10_gap_without_spin_orbit_coupling_eV": 0.11, "spin_orbit_coupling_included": true, "bare_ionisation_energy_eV": 5.18, "bare_electron_affinity_eV": 4.38}, "film": {"formula": "CoAl2O4", "space_group": "Fd-3m", "lattice_lengths_A": [8.068, 8.068, 8.068], "face": "(100)", "cells_in_the_ending": 1, "outer_planes_before_relaxing": "AlO₂, Co at 1.1 Å, Al₂O₄ at 2.1 Å (the cut goes through a plane of Al₂O₄, and leaves it partly filled, with AlO₂)", "on_the_relaxed_bare_face": "each element's outermost atom lies at a depth of 0.0 Å for O, 0.7 Å for Al and 1.2 Å for Co", "space_group_note": "The group is that without the spins. The cell was relaxed in a magnetic order of lower symmetry.", "note": "The lattice lengths are the unstrained crystal's, and the bare levels the strained film's.", "hse06_gap_eV": 5.09, "r2scan_rvv10_gap_without_spin_orbit_coupling_eV": 2.26, "spin_orbit_coupling_included": false, "bare_ionisation_energy_eV": 8.06, "bare_electron_affinity_eV": 2.98}, "fit": "1 cell of CoAl₂O₄(100) on 1 of Cu₂ZnGeSe₄(001), with [01-1] along [100], in 30.9 Å² and 95 atoms; the film is strained by −2.5% and −2.5% in the plane and +2.8% along its normal", "values": {"valence_offset_eV": -1.69, "conduction_offset_eV": 2.6, "work_of_separation_J_per_m2": 1.04, "shortest_distance_across_A": 1.89, "interface_dipole_eV": 1.2, "alignment": "straddling (type I), with the lower conduction edge in Cu₂ZnGeSe₄ and the higher valence edge in Cu₂ZnGeSe₄"}, "standard_errors": {}, "definitions": {"valence_offset_eV": "The film's valence edge less the substrate's.", "conduction_offset_eV": "The film's conduction edge less the substrate's.", "work_of_separation_J_per_m2": "The energy to part the interface into two relaxed slabs, with the film still strained.", "shortest_distance_across_A": "The shortest distance between an atom of the substrate and one of the film.", "interface_dipole_eV": "How far joining raises the film's levels against the substrate's, from where a common vacuum level puts them."}, "search": ["the learned potential PET-MAD, with D3's dispersion, relaxed 64 placings of 2 pairs of endings, and has a work of separation of 1.14 J/m² for this one", "Cu₂ZnGeSe₄ ends, before relaxing and in one cell of its face, in Cu, Se₂ at 1.3 Å, ZnGe at 2.8 Å (the cut goes through a plane of Cu₂, and leaves it partly filled, with Cu)", "CoAl₂O₄ ends, before relaxing and in one cell of its face, in AlO₂, Co at 1.1 Å, Al₂O₄ at 2.1 Å (the cut goes through a plane of Al₂O₄, and leaves it partly filled, with AlO₂)", "the potential has no spin, and was given Zn in place of Co"], "other_endings": ["in the same DFT with CoAl₂O₄ ending in another arrangement of the same planes, which ranks 0.00 J/m² behind: valence offset −1.70 eV, conduction offset +2.60 eV, dipole +1.19 eV and work of separation 1.04 J/m², with a bare ionisation energy of 8.06 eV for CoAl₂O₄ and O–Cu nearest across (its joined cell's furthest atom, of O, moved 2.58 Å; less sure, for a rearranged joined cell and a rearranged bare slab)", "another pair of endings ties with the first, in this ranking or in the potential's alone, so its values could have come first"], "bonding": "shortest distance across 1.89 Å (O–Cu, the film's atom first); contacts within 1.17 times their covalent radii and 0.7 Å of both atoms' shortest: O–Cu 3.2 per nm² at 1.89 Å, Al–Se 6.5 per nm² at 2.55–2.67 Å", "magnetism": ["bulk CoAl₂O₄ is antiferromagnetic, with 2.6 µB on Co, which came lowest from 2 collinear starts in VASP's r²SCAN before it was relaxed, by 16 meV for each magnetic atom; longer and non-collinear orders weren't tried, and the real crystal's may differ", "in our DFT code's spheres, which differ from VASP's, its magnetic atoms nearest the interface have 2.3 µB on Co, against 2.4 µB on Co at the bare face; inside the slab they have 2.4 µB on Co", "CoAl₂O₄'s cells are counted as magnetic ones, and its slab's moments needn't cancel", "with spins started as in the bulk, the joined cell has 3.0 µB, and its parts 3.0"], "moments_of_the_structures_atoms_bohr_magnetons": [0.0, 0.0, 0.0, 0.0, 0.0, 0.0, 0.0, 0.0, 0.0, 0.0, 0.0, 0.0, 0.0, 0.0, 0.0, 0.0, 0.0, 0.0, 0.0, 0.0, -0.0, 0.0, 0.0, 0.0, 0.0, 0.0, 0.0, 0.0, 0.0, 0.01, 0.0, 0.03, 0.12, 0.0, 0.05, 2.38, -0.05, -0.06, -0.0, -0.0, 0.04, 0.05, -2.41, 0.06, 0.05, -0.0, -0.0, -0.06, -0.06, 2.4, -0.06, -0.06, 0.0, 0.0, 0.06, 0.06, -2.41, 0.06, 0.06, -0.0, 0.0, -0.06, -0.06, 2.41, -0.06, -0.06, 0.0, -0.0, 0.06, 0.06, -2.41, 0.06, 0.06, 0.0, 0.0, -0.06, -0.06, 2.41, -0.05, -0.05, 0.0, 0.0, 0.05, 0.06, -2.38, 0.05, 0.07, -0.0, -0.0, -0.05, -0.07, 2.28, -0.0, -0.0, 0.13], "structure": {"cell_A": [[5.562, 0.0, 0.0], [0.0, 5.562, 0.0], [0.0, 0.0, 53.76]], "symbols": "Cu Se Se Zn Ge Se Se Cu Cu Se Se Zn Ge Se Se Cu Cu Se Se Zn Ge Se Se Cu Cu Se Se Zn Ge Se Se Cu O Al O Co O O Al Al O O Co O O Al Al O O Co O O Al Al O O Co O O Al Al O O Co O O Al Al O O Co O O Al Al O O Co O O Al Al O O Co O O Al Al O O Co O Al O", "substrate_atoms": 32, "positions_from_the_learned_potential_A": [[2.78, 0.02, 6.57], [1.17, 4.06, 6.76], [4.4, 1.51, 6.76], [2.78, 2.78, 8.17], [5.56, 5.56, 8.23], [4.18, 4.2, 9.67], [1.37, 1.36, 9.67], [5.56, 2.78, 11.01], [2.78, 5.56, 11.01], [4.14, 1.42, 12.36], [1.42, 4.14, 12.36], [5.56, 5.56, 13.8], [2.78, 2.78, 13.8], [1.42, 1.42, 15.24], [4.14, 4.14, 15.24], [2.78, 5.56, 16.58], [5.56, 2.78, 16.58], [1.36, 4.2, 17.93], [4.2, 1.36, 17.93], [2.78, 2.78, 19.36], [5.56, 5.56, 19.36], [4.2, 4.2, 20.8], [1.36, 1.36, 20.8], [0.03, 2.81, 22.15], [2.76, 5.54, 22.16], [4.16, 1.42, 23.46], [1.41, 4.14, 23.54], [5.49, 5.56, 24.96], [2.82, 2.75, 24.93], [1.35, 1.47, 26.32], [4.03, 4.21, 26.35], [0.51, 3.44, 27.16], [5.5, 3.16, 47.19], [4.82, 4.48, 46.48], [4.03, 0.43, 46.61], [5.51, 1.77, 45.95], [4.21, 4.3, 44.8], [1.76, 4.48, 44.96], [2.85, 3.08, 44.54], [3.01, 0.31, 44.92], [1.66, 1.66, 44.78], [4.16, 1.73, 44.49], [0.29, 4.39, 43.69], [2.88, 0.37, 42.83], [2.83, 2.89, 42.73], [4.27, 1.62, 42.64], [1.49, 1.58, 42.65], [0.12, 2.87, 42.5], [0.11, 0.34, 42.51], [2.89, 4.46, 41.61], [1.37, 1.59, 40.74], [4.41, 1.62, 40.74], [0.11, 0.22, 40.58], [0.11, 3.0, 40.58], [4.41, 4.4, 40.43], [1.37, 4.37, 40.43], [2.89, 1.61, 39.55], [0.09, 3.12, 38.66], [0.13, 0.09, 38.66], [1.5, 4.39, 38.51], [4.28, 4.39, 38.51], [2.91, 0.09, 38.36], [2.88, 3.12, 38.36], [0.11, 1.61, 37.47], [4.15, 4.37, 36.59], [1.63, 4.4, 36.59], [2.89, 3.0, 36.44], [2.89, 0.22, 36.44], [1.63, 1.62, 36.28], [4.15, 1.59, 36.28], [0.11, 4.39, 35.4], [2.88, 0.34, 34.52], [2.91, 2.87, 34.52], [4.28, 1.61, 34.36], [1.5, 1.61, 34.36], [0.13, 2.87, 34.21], [0.1, 0.34, 34.21], [2.83, 4.39, 33.35], [1.38, 1.61, 32.43], [4.4, 1.62, 32.43], [0.12, 0.23, 32.3], [0.12, 3.0, 32.31], [4.41, 4.39, 32.24], [1.35, 4.39, 32.11], [2.87, 1.66, 31.21], [0.04, 3.13, 30.31], [0.03, 0.09, 30.39], [1.46, 4.37, 30.1], [4.19, 4.4, 30.44], [2.91, 0.11, 29.97], [2.89, 3.21, 30.13], [5.16, 1.63, 29.22], [1.41, 4.67, 28.29], [2.75, 0.23, 28.07], [4.17, 1.15, 27.78]], "relaxed_positions_A": [[2.78, 0.02, 6.57], [1.17, 4.06, 6.76], [4.4, 1.51, 6.76], [2.78, 2.78, 8.17], [5.56, 5.56, 8.23], [4.18, 4.2, 9.67], [1.37, 1.36, 9.67], [5.56, 2.78, 11.01], [2.78, 5.56, 11.01], [4.14, 1.42, 12.36], [1.42, 4.14, 12.36], [5.56, 5.56, 13.8], [2.78, 2.78, 13.8], [1.42, 1.42, 15.24], [4.14, 4.14, 15.24], [2.78, 5.56, 16.58], [5.56, 2.78, 16.58], [1.36, 4.2, 17.93], [4.2, 1.36, 17.93], [2.78, 2.78, 19.36], [5.56, 5.56, 19.36], [4.2, 4.2, 20.8], [1.36, 1.36, 20.8], [0.02, 2.8, 22.14], [2.76, 5.54, 22.15], [4.16, 1.42, 23.45], [1.41, 4.14, 23.52], [5.48, 5.55, 24.95], [2.81, 2.75, 24.92], [1.35, 1.47, 26.33], [4.01, 4.21, 26.35], [0.46, 3.42, 27.21], [5.51, 3.17, 47.2], [4.83, 4.49, 46.5], [4.04, 0.44, 46.63], [5.52, 1.78, 45.96], [4.22, 4.32, 44.81], [1.77, 4.49, 44.97], [2.86, 3.09, 44.56], [3.02, 0.32, 44.93], [1.67, 1.67, 44.79], [4.17, 1.74, 44.5], [0.31, 4.4, 43.7], [2.89, 0.38, 42.84], [2.84, 2.9, 42.74], [4.28, 1.63, 42.66], [1.5, 1.59, 42.67], [0.13, 2.89, 42.52], [0.12, 0.35, 42.53], [2.9, 4.47, 41.62], [1.39, 1.6, 40.75], [4.42, 1.64, 40.75], [0.12, 0.23, 40.6], [0.12, 3.01, 40.6], [4.42, 4.42, 40.44], [1.39, 4.38, 40.44], [2.9, 1.62, 39.56], [0.11, 3.13, 38.68], [0.14, 0.1, 38.68], [1.51, 4.4, 38.52], [4.29, 4.4, 38.52], [2.92, 0.1, 38.37], [2.89, 3.14, 38.37], [0.12, 1.62, 37.49], [4.17, 4.38, 36.6], [1.64, 4.42, 36.6], [2.9, 3.01, 36.45], [2.9, 0.23, 36.45], [1.64, 1.64, 36.3], [4.17, 1.6, 36.3], [0.12, 4.4, 35.41], [2.89, 0.35, 34.53], [2.92, 2.88, 34.53], [4.29, 1.62, 34.38], [1.51, 1.62, 34.38], [0.14, 2.88, 34.22], [0.11, 0.35, 34.22], [2.83, 4.4, 33.34], [1.39, 1.62, 32.44], [4.41, 1.62, 32.45], [0.12, 0.24, 32.3], [0.13, 3.0, 32.31], [4.41, 4.4, 32.23], [1.34, 4.4, 32.1], [2.9, 1.65, 31.19], [0.04, 3.13, 30.33], [0.03, 0.11, 30.38], [1.45, 4.37, 30.09], [4.19, 4.4, 30.43], [2.9, 0.1, 29.97], [2.88, 3.22, 30.13], [5.23, 1.63, 29.17], [1.41, 4.64, 28.29], [2.72, 0.22, 28.08], [4.18, 1.11, 27.81]], "largest_force_eV_per_A": 0.053}, "notes_on_the_results": {"known_limit": "Our DFT code often warns that a k-mesh, which is shifted off Γ, lacks the crystal's symmetry. For 107 bulk crystals with that warning, the HSE06 gaps were within 0.1 eV of VASP's. Its effect on the slabs is untested. ", "warnings": ["Cu₂ZnGeSe₄'s bare levels, and so the dipole, are those of its partly filled plane, and may be far from a real surface's. So may the line-up, where the crystals hardly bond.", "CoAl₂O₄'s bare levels, and so the dipole, are those of its partly filled plane, and may be far from a real surface's. So may the line-up, where the crystals hardly bond."]}, "run_times": ["structure search with the learned potential PET-MAD and D3 (95 atoms): 573 s on 16 vCPUs (AMD EPYC).", "r²SCAN+rVV10 potentials and edges of a bulk crystal in our DFT code, 2 runs (8 to 14 atoms): 9 to 10 s each on 16 vCPUs (AMD EPYC, Intel Xeon).", "HSE06 band edges of a bulk crystal in our DFT code, 2 runs (8 to 14 atoms): 12 to 35 s each on 16 vCPUs (AMD EPYC).", "r²SCAN+rVV10 relaxation of a slab in our DFT code, 5 runs (32 to 95 atoms): 139 to 1,476 s each on 16 vCPUs (AMD EPYC, Intel Xeon).", "r²SCAN+rVV10 single point of a slab in our DFT code, 5 runs (32 to 95 atoms): 25 to 399 s each on 16 vCPUs (AMD EPYC, Intel Xeon)."]}